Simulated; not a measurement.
{"series": "Pairs of an interstitial H with a defect on a site of C in 4H-SiC, at the charge +3", "what_changes": "the partner", "about": "These values are gathered from the members' own records, and the series may have further members that aren't given here. A pair of members is compared in the methods that have both. The methods disagree on it if two put it in opposite orders, each by more than any stated margin, and it's otherwise too close to tell if one is within that margin. Signs are counted likewise. A percentage is null where the mean size is within the margin. Agreement between methods doesn't show that they're right.", "quantities": [{"quantity": "the relaxation volume with the Fermi level tied to the conduction band's edge, in Å³", "methods_and_checks": ["Plane-wave PAW DFT, from supercells' stresses, with each method on its own lattice. Against measurements, and as a share of their mean size, HSE06 missed the volumes of 12 dopants in Si, Ge, GaAs and diamond by 20% on average, the pressure shifts of 16 levels in Si, Ge, GaAs and InP by 19%, and the traceless dipoles of 6 defects in Si and diamond by 26%, with every clear sign right. Most of those levels' shifts are largely the band's own. No other host was checked, and so no oxide or nitride."], "members": [{"member": "O on a site of C", "note": "In the search this pair lay above its separated parts at every Fermi level, so it isn't bound, and would last only while they can't move.", "HSE06": 2.2, "DD-r²SCAN": 2.5, "r²SCAN": 2.7}, {"member": "a vacancy of C", "HSE06": 4.4, "DD-r²SCAN": 4.7, "r²SCAN": 4.7}], "agreement": {"margin": 0.7, "all methods": {"on_each_member's_sign": {"agree": 2, "disagree": 0}, "on_each_pair's_order": {"agree": 1, "disagree": 0}}, "DD-r²SCAN against HSE06": {"on_each_member's_sign": {"agree": 2, "disagree": 0}, "on_each_pair's_order": {"agree": 1, "disagree": 0}, "mean_difference": 0.3, "mean_absolute_difference_as_percent_of_the_mean_size": 9.1, "mean_absolute_difference_in_changes_between_members_as_percent_of_their_mean_size": 0.0}, "r²SCAN against HSE06": {"on_each_member's_sign": {"agree": 2, "disagree": 0}, "on_each_pair's_order": {"agree": 1, "disagree": 0}, "mean_difference": 0.4, "mean_absolute_difference_as_percent_of_the_mean_size": 12.1, "mean_absolute_difference_in_changes_between_members_as_percent_of_their_mean_size": 9.1}}}]}